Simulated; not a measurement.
{"property": "nucleation of a metal on a surface: a small cluster, flat against heaped", "metal": "Ru", "atoms": 6, "substrate": "bare AlN(10-10)", "series": ["Ru clusters on bare AlN(10-10), by the number of atoms", "Clusters of 6 atoms on bare AlN(10-10), by the metal", "Clusters of 6 Ru atoms, by the substrate"], "slab": "The slab was cut from the bulk crystal, with 4 bilayers and a bare, relaxed back. The lowest 2 are held. Its cell has 96 atoms.", "method": "Plane-wave PAW DFT, with a dipole correction, a 2×2 k-mesh and 0.03 eV of Gaussian smearing, from which the energies are extrapolated to none. r²SCAN+rVV10 (cutoff 510 eV) chose the structures. PBEsol (510 eV) and rev-vdW-DF2 (510 eV) relaxed those again wherever they give a value, with no wider search. All are on r²SCAN+rVV10's lattice. HSE06+D3(BJ) (510 eV) gives single points on r²SCAN+rVV10's structures. In the DFT code each final energy had a search for lower electronic states with collinear spins, which doesn't try every magnetic order. There is no spin–orbit, zero-point or thermal term, and no vibrations were calculated. The free atom is in each method's lowest state, which needn't be the real atom's.", "search": "The learned potentials PET-MAD-S v1.6.0 and PET-OMat-S v1.0.0 (with D3) and a third one relaxed 510 random, grown and altered starts, and any that split or came within 4.3 Å of its periodic image was dropped. r²SCAN+rVV10 at 450 eV on a 1×1 k-mesh shifted off Γ began to relax 19 of their low structures, and went on with 6, of which 2 had the full settings. A potential also chose some of the relaxations' steps, but every structure here ends on DFT's own forces (at most 0.06 eV/Å, or 0.08 in the other relaxed methods).", "definitions": "A cluster is heaped if an atom sits on top of others, or stands over 1.2 Å above one and clearly further from the slab, so an upright one counts. Any other is called flat, and can be tilted, puckered or even three-dimensional. Either may be a saddle. One under which a bond of the slab has parted counts apart, as reacted. Reactions, alloying and defects weren't searched for. But for their difference, the energies are of the lower of flat and heaped, and a positive binding is a gain.", "known_errors": "This method missed our own marks against measurements. In r²SCAN+rVV10, dimers' binding on metals had a median error of 47% (0.09 eV; always guessing the measured median gives 34%), too strong in 6 of 14, with the right sign in 10 of 11 changes over 0.1 eV. Lone atoms' binding, nearly all on metals, had a median error of 26% (0.53 eV; always guessing the measured median gives 15%), too strong in 21 of 26, with the right sign in 48 of 62 changes over 0.1 eV. Whether the flat cluster of six is the lower gave the observed wetting in 50 of 59 pairs, and wrongly said 'wets' in 9 and 'does not wet' in 0, while guessing that metals alone are wetted gets 50. No nitride, silica or passivated face was among these. A search of twice the effort from another seed, on 25 random pairs of this sort, ended over 0.1 eV lower for 8 of 129 structures and as much higher for 1 (by at most 1.2 eV, or 11% of that one's binding against free atoms). It found 6 forms that the first hadn't, and missed 3. With a denser mesh (and a metal one layer thicker) or a wider sheet, the binding per atom of 12 clusters of four against free atoms moved by at most 0.09 eV (2%). Heaped less flat moved by at most 0.11 eV (10% of its mean size), but for one case whose new search missed the lowest heap, by 2.0 eV.", "doubts": ["Some of these results are doubtful; see the notes after them."], "note": "Its flat form's atoms differ in height by 0.8 Å, so that form isn't a level layer.", "energies_eV": {"heaped less flat, for the whole cluster (positive if flat is lower)": {"r²SCAN+rVV10": 0.5, "PBEsol": 0.3, "rev-vdW-DF2": 0.39, "HSE06+D3(BJ)": 0.98}, "binding per atom, against lone adatoms": {"r²SCAN+rVV10": 1.71, "PBEsol": 1.75, "rev-vdW-DF2": 1.71, "HSE06+D3(BJ)": 1.32}, "binding of the last atom, against a lone adatom": {"r²SCAN+rVV10": 2.72, "PBEsol": 2.78, "rev-vdW-DF2": 2.65}, "energy per atom over the bulk metal": {"r²SCAN+rVV10": 1.93, "PBEsol": 2.03, "rev-vdW-DF2": 1.88}, "binding per atom, against free atoms": {"r²SCAN+rVV10": 4.74, "PBEsol": 5.74, "rev-vdW-DF2": 5.28, "HSE06+D3(BJ)": 4.28}, "binding against two clusters, of 4 and 2 atoms": {"r²SCAN+rVV10": 2.9, "PBEsol": 3.42, "rev-vdW-DF2": 3.14, "HSE06+D3(BJ)": 2.73}, "binding against two clusters, of 3 and 3 atoms": {"r²SCAN+rVV10": 3.56, "PBEsol": 5.15, "rev-vdW-DF2": 4.83}}, "agreement_on_the_sign": {"heaped less flat, for the whole cluster (positive if flat is lower)": "all 4 methods agree", "binding per atom, against lone adatoms": "all 4 methods agree"}, "structures_in_r²SCAN+rVV10": {"surface_cell_ang": [[10.56, 0.0], [-4.69, 8.77]], "flat": {"shape": "three-dimensional", "raised_atoms": 0, "distances_between_neighbours_ang": [2.22, 2.22, 2.23, 2.47, 2.47, 2.48, 2.48], "each_atom's_nearest_in_the_slab_ang": ["N 2.03", "Al 2.51", "N 2.03", "N 1.99", "N 1.99", "Al 2.51"], "heights_over_the_clean_slab's_highest_atom_but_H_ang": [1.81, 2.55, 1.81, 1.71, 1.71, 2.55], "largest_move_of_a_slab_atom_but_H_ang": 0.39, "bader_charge_e": -0.86, "atoms'_Hirshfeld_moments_muB": [0.9, -0.6, 0.9, 0.7, 0.7, -0.6], "moment_of_the_cell_muB": 2.0, "highest_filled_and_lowest_empty_level_on_the_mesh_from_the_vacuum_eV": [-4.54, -4.17], "binding_within_the_cluster_lifted_off_and_frozen_eV": 16.91, "binding_of_that_frozen_cluster_to_the_slab_eV": 11.53, "distance_to_its_periodic_image_ang": 5.3, "atoms_from_its_middle_ang": ["Ru 2.09 -1.55 -0.21", "Ru -0.98 -0.51 0.53", "Ru 0.13 -2.60 -0.21", "Ru -2.09 1.54 -0.31", "Ru -0.12 2.59 -0.32", "Ru 0.97 0.53 0.53"], "nearest_slab_atoms_ang": ["N 0.55 2.20 -2.15", "N -2.13 0.76 -2.15", "N 2.95 -2.23 -1.92", "N 0.22 -3.69 -1.92", "Al 1.41 0.51 -1.95", "Al -1.21 -0.89 -1.94", "Al -0.86 4.84 -1.91", "Al -3.54 3.40 -1.91", "Al 1.28 -2.39 -2.84", "Al -1.09 2.04 -2.99", "Al 1.69 3.50 -2.84", "Al -3.85 0.54 -2.84", "Al 4.03 -0.93 -2.78", "Al -1.47 -3.86 -2.78", "N 0.39 -0.73 -2.94", "N -1.98 3.70 -2.92"]}, "heaped": {"shape": "three-dimensional", "raised_atoms": 2, "distances_between_neighbours_ang": [2.24, 2.24, 2.29, 2.33, 2.33, 2.39, 2.39, 2.73, 2.74, 3.25, 3.25, 3.3, 3.3], "each_atom's_nearest_in_the_slab_ang": ["N 2.24, Al 2.43", "Al 3.97", "Al 3.98", "N 2.23, Al 2.54", "N 2.23, Al 2.54", "N 2.24, Al 2.43"], "heights_over_the_clean_slab's_highest_atom_but_H_ang": [2.09, 3.87, 3.88, 1.81, 1.81, 2.09], "largest_move_of_a_slab_atom_but_H_ang": 0.23, "bader_charge_e": -0.5, "atoms'_Hirshfeld_moments_muB": [-0.8, -1.1, 1.1, 0.6, -0.7, 0.8], "moment_of_the_cell_muB": 0.0, "highest_filled_and_lowest_empty_level_on_the_mesh_from_the_vacuum_eV": [-3.82, -3.2], "binding_within_the_cluster_lifted_off_and_frozen_eV": 18.8, "binding_of_that_frozen_cluster_to_the_slab_eV": 9.14, "distance_to_its_periodic_image_ang": 7.2, "atoms_from_its_middle_ang": ["Ru 0.32 1.77 -0.50", "Ru 1.06 0.46 1.28", "Ru -0.96 -0.62 1.28", "Ru -0.37 -1.68 -0.78", "Ru 1.60 -0.63 -0.78", "Ru -1.65 0.71 -0.50"], "nearest_slab_atoms_ang": ["N 2.62 -1.61 -2.51", "N -0.12 -3.07 -2.51", "N 0.31 2.70 -2.53", "N -2.43 1.24 -2.54", "Al 1.16 1.02 -2.65", "Al -1.50 -0.40 -2.65", "Al 0.96 -1.81 -3.41", "N 0.09 -0.18 -3.61", "Al 3.74 -0.36 -3.36", "Al -1.79 -3.32 -3.36", "Al -1.34 2.50 -3.34"]}}, "states_in_HSE06+D3(BJ)": {"flat": {"moment_of_the_cell_muB": 2.0, "highest_filled_and_lowest_empty_level_on_the_mesh_from_the_vacuum_eV": [-4.52, -3.69]}, "heaped": {"moment_of_the_cell_muB": 0.0, "highest_filled_and_lowest_empty_level_on_the_mesh_from_the_vacuum_eV": [-4.03, -2.8]}, "clean slab": {"band_edges_from_the_vacuum_on_a_2x2_mesh_through_Gamma_eV": [-6.3, -2.43]}, "D3's_part_of_heaped_less_flat_which_can_jump_with_coordination_eV": 0.84}, "lone_adatom": {"binding_against_the_free_atom_eV": {"r²SCAN+rVV10": 3.03, "PBEsol": 4.0, "rev-vdW-DF2": 3.57, "HSE06+D3(BJ)": 2.96}, "in_r²SCAN+rVV10": {"each_atom's_nearest_in_the_slab_ang": ["N 2.19, N 2.20"], "heights_over_the_clean_slab's_highest_atom_but_H_ang": [1.55], "largest_move_of_a_slab_atom_but_H_ang": 0.22, "bader_charge_e": -0.2, "atoms'_Hirshfeld_moments_muB": [2.1], "moment_of_the_cell_muB": 2.0, "highest_filled_and_lowest_empty_level_on_the_mesh_from_the_vacuum_eV": [-4.26, -3.18]}}, "free_atom's_unpaired_electrons": {"r²SCAN+rVV10": 4.0, "PBEsol": 4.0, "rev-vdW-DF2": 4.0, "HSE06+D3(BJ)": 4.0}, "bulk_metal_cohesive_energy_eV": {"r²SCAN+rVV10": 6.67, "PBEsol": 7.77, "rev-vdW-DF2": 7.16}, "clean_slab_in_r²SCAN+rVV10": {"band_edges_from_the_vacuum_on_a_2x2_mesh_through_Gamma_eV": [-5.83, -2.68]}, "other_runs": "Those of the lone adatom, the clean slab and the other references are in this pair's record of two atoms, and each smaller cluster's in its own.", "notes_on_the_results": {"doubts": ["With 4, 5 and 6 Ru a learned potential gave a lower structure that came too near its periodic image, such as an endless chain, so a larger cell may hold a lower and longer shape.", "The program questioned the state or energy of the flat cluster in r²SCAN+rVV10 (unconfirmed_state), the flat cluster in HSE06+D3(BJ) (dispersion_reference_change, unconfirmed_state), the heaped cluster in r²SCAN+rVV10 (saddle_point), the heaped cluster in rev-vdW-DF2 (unconfirmed_state) and the heaped cluster in HSE06+D3(BJ) (dispersion_reference_change, unconfirmed_state)."]}, "run_times": ["relaxations with a learned potential, and not DFT, 5 runs (102 atoms): 1 to 23 s each on one shared H100.", "search for a cluster's structures on the learned potential PET-MAD-S v1.6.0 (102 atoms): 800 s on 8 vCPUs (AMD EPYC).", "search for a cluster's structures on the learned potential PET-OMat-S v1.0.0 (102 atoms): 471 s on 8 vCPUs (Intel Xeon).", "r²SCAN+rVV10 points of a first look at a cluster, in the DFT code, 6 runs (102 atoms): 162 to 323 s each on 8 vCPUs (AMD EPYC).", "r²SCAN+rVV10 points of a first look at a cluster (first steps chosen on PET-MAD-S v1.6.0, corrected to them), in the DFT code, 6 runs (102 atoms): 260 to 433 s each on 8 vCPUs (AMD EPYC).", "r²SCAN+rVV10 points of a first look at a cluster (first steps chosen on PET-OMat-S v1.0.0, corrected to them), in the DFT code, 7 runs (102 atoms): 193 to 338 s each on 8 vCPUs (AMD EPYC).", "r²SCAN+rVV10 points that relax a cluster (first steps chosen on PET-OMat-S v1.0.0, corrected to them), in the DFT code, 3 runs (102 atoms): 60 to 153 s each on 8 vCPUs (AMD EPYC).", "r²SCAN+rVV10 points that relax a cluster, in the DFT code, 2 runs (102 atoms): 51 to 200 s each on 8 vCPUs (AMD EPYC).", "r²SCAN+rVV10 points that relax a cluster (first steps chosen on PET-MAD-S v1.6.0, corrected to them), in the DFT code (102 atoms): 296 s on 8 vCPUs (AMD EPYC).", "r²SCAN+rVV10 points that relax a cluster, with the search for lower states (first steps chosen on PET-OMat-S v1.0.0, corrected to them), in the DFT code (102 atoms): 643 s on 16 vCPUs (AMD EPYC).", "r²SCAN+rVV10 points that relax a cluster, with the search for lower states (first steps chosen on PET-MAD-S v1.6.0, corrected to them), in the DFT code (102 atoms): 852 s on 16 vCPUs (AMD EPYC).", "PBEsol points that relax a cluster, with the search for lower states (first steps chosen on PET-OMat-S v1.0.0, corrected to them), in the DFT code (102 atoms): 416 s on 16 vCPUs (AMD EPYC).", "rev-vdW-DF2 points that relax a cluster, with the search for lower states (first steps chosen on PET-OMat-S v1.0.0, corrected to them), in the DFT code (102 atoms): 396 s on 16 vCPUs (AMD EPYC).", "HSE06+D3(BJ) single point of a cluster on its slab, with the search for lower states, in the DFT code, 2 runs (102 atoms): 118 to 157 s each on one H200.", "r²SCAN+rVV10 single points of a cluster lifted off its slab, with the search for lower states, in the DFT code, 2 runs (6 atoms): 812 to 858 s each on 8 vCPUs (AMD EPYC).", "PBEsol points that relax a cluster, with the search for lower states (first steps chosen on PET-MAD-S v1.6.0, corrected to them), in the DFT code (102 atoms): 442 s on 16 vCPUs (AMD EPYC).", "rev-vdW-DF2 points that relax a cluster, with the search for lower states (first steps chosen on PET-MAD-S v1.6.0, corrected to them), in the DFT code (102 atoms): 464 s on 16 vCPUs (AMD EPYC)."]}